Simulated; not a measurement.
{"formula": "RaSr3Pd2O4F4", "space_group": "P4mm", "property": "Bader charges", "method": {"name": "r²SCAN, with Bader's analysis of the density", "program": "our DFT code", "known_error": "In our tests on over 100 crystals, our DFT code's and VASP's mean charges of an element differed by 0.01 e in the median, and by about 0.3 e at most, in perchlorates, where our DFT code's match a calculation with all the electrons."}, "notes": ["Sites are numbered by element in the order of the structure's list, and are given only where an element's atoms differ by 0.05 e or more.", "A Bader charge is not an oxidation state: in a salt it's usually smaller, and in an alloy it also counts how the atoms share the space.", "Our own script averages the atoms' charges, and gives any maximum of the density on a bond between two like atoms of a non-metal or metalloid to those atoms.", "Electrons between the atoms, as in an electride, count as an atom's unless the density has a maximum there.", "The values leave out spin–orbit coupling.", "The remaining notes are on the crystal's structure and ground state.", "Nearly all the compounds of Ra from which the hull is built are copies of like elements' compounds, so a missing competing phase is likelier than usual.", "Without a U, r²SCAN can turn an insulating oxide or halide with moments into a metal.", "r²SCAN can give a metal moments that are too large, or that the real one lacks, and can choose the wrong order."], "values": {"mean_charges_e": {"Ra": 1.63, "Sr": 1.66, "Pd": 0.77, "O": -1.18, "F": -0.86}, "charges_of_unlike_sites_e": {"Pd1": 0.81, "Pd2": 0.73}, "mean_basin_volumes_Å3": {"Ra": 25.9, "Sr": 16.0, "Pd": 19.0, "O": 12.5, "F": 14.9}}, "structure": {"cell": {"a": 4.08, "c": 13.301}, "sites": [["Ra", "1a", 0, 0, 0], ["Sr", "1a", 0, 0, 0.2818], ["Sr", "1b", 0.5, 0.5, 0.4977], ["Sr", "1b", 0.5, 0.5, 0.7603], ["Pd", "1a", 0, 0, 0.6251], ["Pd", "1b", 0.5, 0.5, 0.1412], ["O", "2c", 0.5, 0, 0.1582], ["O", "2c", 0.5, 0, 0.6308], ["F", "2c", 0.5, 0, 0.3919], ["F", "2c", 0.5, 0, 0.8678]], "relaxed_in": "r²SCAN", "starting_structure": "a guess, made by putting other elements into another crystal's structure, with its cell estimated from like compounds, by learned potentials and a fit to DFT's volumes"}, "ground_state": {"method": "r²SCAN", "program": "our DFT code", "energy_above_hull_meV_per_atom": 73, "magnetic_order": "ferromagnetic", "kind_of_order_is_decided_in_this_method": false}, "run_times": {"this_property": ["Our DFT code, r²SCAN single point with Bader charges (14 atoms, 392 k-points, spin-polarised): 55 s on 16 vCPUs (Intel Xeon)."]}}